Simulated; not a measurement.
{"reaction": "Co(CO)3 + N2O → CoO(CO)3 + N2", "what": "Oxidation in the gas: N2O gives its O to the metal.", "about": "One reaction of two uncharged molecules in the gas. The first is a precursor for atomic layer or chemical vapour deposition, a fragment of one or the product of its earlier exchanges, and the other a co-reactant, etchant, by-product or radical that it may meet. Such reactions run where doses overlap, and are only analogues of those on a surface. The reaction was listed by rule, so the same pair may react faster in another way, and its molecules may never have been made. Each is taken as a monomer, though some, such as BH3 and many of Al's, dimerise. Formulas show which atoms are joined, and no multiple bonds.", "method": {"program": "PySCF 2.15.1, in Gaussian basis sets with density fitting. Elements beyond Kr have scalar-relativistic core potentials, and lighter ones no relativity.", "search": "The learned potential OrbMol-v2 searched each molecule's shapes, conformers and spins. It sought the path from random guesses with the bonds half made, and by drawing the free molecules together, and followed each saddle down on both sides. Isomers of one complex are taken to interconvert freely.", "structures": "The lowest few forms of each molecule and the lowest path's saddles were relaxed in ωB97X-D3(BJ), in def2-TZVP with def2-SVP on C and H. So were that path's intermediates, and the reactants' complex and the deepest one where the potential binds them by over 34 kJ/mol, in one whole spin. That functional also gave the harmonic vibrations (by finite differences), the dipoles, the Mayer bond orders and the Hirshfeld charges, whose free atoms are spherical, spin-restricted Hartree–Fock ones.", "energies": "Single points on those structures in def2-TZVPD, with no counterpoise correction. ωB97M-V is the main method, and each molecule has the spin that is lowest in it. Open shells are unrestricted, and so is a singlet saddle, pair's complex or molecule with a partly filled d shell, where ωB97X-D3(BJ) finds that lower. Those states were tested for stability only in that functional, from which the others start. The d⁰ molecules of Cr, Ru and Os were tested too, unless a doubt says otherwise, but are taken as open shells only where all four functionals prefer that by 8 kJ/mol or more, since exact exchange favours it. Other singlet molecules are restricted and untested. r²SCAN has no exact exchange, and usually puts barriers too low. Spin–orbit coupling is left out, but for the levels of free O, OH and halogen atoms, which are from separate first-order PBE0 runs in our DFT code.", "CCSD(T)": "On restricted Hartree–Fock orbitals with a frozen core, in def2-TZVPP, plus MP2's change on going to def2-QZVPP. It isn't extrapolated to a complete basis. Transition metals' outer s and p shells, and the d shells of Ga to Br and In to I, are correlated in these valence bases with no counterpoise correction, which overbinds their saddles and complexes (by up to 26 kJ/mol, or 39%, in a few tests in MP2).", "thermal_terms": "Ideal gases at 1 bar, of rigid rotors with unscaled harmonic vibrations, each in one conformer. The entropy of modes under about 100 cm⁻¹ is damped by Grimme's formula. All the methods share these terms.", "rates": "Transition-state theory from the free reactants over each saddle, with Eckart's tunnelling. That is in series with their meeting, as hard spheres 5 Å across, and with the products' parting, by detailed balance with such a meeting (or for a single product, with its falling apart at kT/h). They're forward rates, in the limit of high pressure, with any complex in a steady state. An error of 10 kJ/mol changes one eightfold at 300 °C. The shared entropies' error can be tenfold too, and isn't in the spread."}, "known_errors": ["Against measurements on small molecules, ωB97M-V missed three of our five marks. Its reaction enthalpies are off by 7 kJ/mol on average (8%) in 27 cases with no transition metal, which passed, and by 20 (24%) in 14 with one, which missed. Its 16 rates of abstraction are off threefold on average, which passed. Its 12 other rates are off twentyfold, and their changes between like cases by 106%, which missed. The worst are its only two of transition metals: Ti(NMe2)4 with NH3 is ten million times too slow, for no known reason, and Fe(CO)4 with H2, which changes spin, 20,000 times too fast. Its 20 activation energies are off by 7 kJ/mol (42%), which missed. In that order CCSD(T), which lacks that Ti case, is off by 6%, 16%, elevenfold, eightfold and 21%. Four more cases have no calculated rate. Nearly all the rates are of silanes and germanes, and none is of Mo, W, Ru, Rh or Ir, nor of an exchange between centres, a silylation, an addition to an oxo or a transfer of O.", "In 47 random cases with a rate, most of them small, a separate search from other random starts gave one over ten times higher in 1 (2%), by 300,000 times, and over ten times lower in 2.", "DFT refines only the potential's lowest saddle for a stage, unless that fails. "], "molecules": {"Co(CO)3": {"spin": "doublet", "charges_e": ["Co +0.06"], "dipole_D": 0.0, "symmetry_number": 6}, "N2O": {"spin": "singlet", "reacting_bonds": ["N–O 1.18 Å, order 1.74"], "charges_e": ["N +0.22"], "dipole_D": 0.16, "symmetry_number": 1}, "CoO(CO)3": {"spin": "quartet", "other_spins_over_it_kJ_mol": {"doublet, as one determinant that mixes spins (⟨S²⟩ is 1.50 in ωB97M-V), so the pure spin's gap can be far from this": {"ωB97M-V": 2.9, "PW6B95-D3(BJ)": 9.1, "PBE0-D3(BJ)": 6.0, "r²SCAN-D4": 18.3}}, "reacting_bonds": ["Co–O 1.65 Å, order 1.73"], "charges_e": ["Co +0.09"], "dipole_D": 3.95, "symmetry_number": 3}, "N2": {"spin": "singlet", "dipole_D": 0.0, "symmetry_number": 2}}, "reaction_enthalpy_at_298_K_kJ_mol": {"ωB97M-V": -110.6, "PW6B95-D3(BJ)": -85.2, "PBE0-D3(BJ)": -64.1, "r²SCAN-D4": -83.8, "CCSD(T)": -172.6, "range": "108.5 kJ/mol, 105% of their mean size", "signs": "agree"}, "of_which_zero_point_kJ_mol": -11.5, "reaction_entropy_at_298_K_J_mol_K": 23.6, "ωB97M-V_reaction_free_energy_at_1_bar_kJ_mol": {"100 °C": -119.1, "200 °C": -121.3, "300 °C": -123.5, "400 °C": -125.9}, "paths": [{"whole_spin": "doublet", "tries": 688, "path": "The lowest found. A lower one may exist.", "stages": [{"imaginary_mode_cm-1": "353i", "enthalpy_over_the_free_reactants_at_298_K_kJ_mol": {"ωB97M-V": 56.5, "PW6B95-D3(BJ)": 81.5, "PBE0-D3(BJ)": 90.2, "r²SCAN-D4": 96.9, "range": "40.4 kJ/mol, 50% of their mean size", "signs": "agree"}, "of_which_zero_point_kJ_mol": -8.6, "entropy_at_298_K_J_mol_K": -120.8, "parting": ["N–O 1.33 Å, order 1.15"], "forming": ["Co–O 2.03 Å, order 0.49"], "other_bonds_between_the_two": ["Co–N 2.40 Å, order 0.25"], "charge_on_the_first_reactants_atoms_e": 0.42, "spin_on_them": 1.76, "structure_Å": "Co 0.00 0.00 0.00; C -1.39 -1.43 -0.42; O -2.13 -2.25 -0.57; C -0.12 1.38 -1.34; O -0.17 2.28 -2.02; C 1.87 -0.04 0.28; O 2.99 -0.05 0.47; N -0.13 -1.01 2.18; N -0.52 0.06 2.48; O -0.59 1.07 1.62"}, {"saddle_between": "an intermediate with both the old and the new bonds and the products' complex, by descents in DFT", "imaginary_mode_cm-1": "554i", "enthalpy_over_the_free_reactants_at_298_K_kJ_mol": {"ωB97M-V": 68.6, "PW6B95-D3(BJ)": 84.0, "PBE0-D3(BJ)": 92.6, "r²SCAN-D4": 66.1, "CCSD(T)": 37.2, "range": "55.4 kJ/mol, 79% of their mean size", "signs": "agree"}, "of_which_zero_point_kJ_mol": -5.0, "entropy_at_298_K_J_mol_K": -127.2, "parting": ["N–O 1.50 Å, order 0.78"], "forming": ["Co–O 1.85 Å, order 0.70"], "charge_on_the_first_reactants_atoms_e": 0.32, "spin_on_them": 0.1, "structure_Å": "Co 0.00 0.00 0.00; C 1.01 0.34 -1.42; O 1.65 0.57 -2.34; C 1.50 0.05 1.06; O 2.51 0.04 1.59; C -1.53 -0.14 -1.03; O -2.49 -0.23 -1.63; N -0.08 0.44 3.20; N -0.91 -0.23 2.79; O -1.22 -0.40 1.33"}], "lowest_complexes_found": [{"what": "the reactants' complex", "enthalpy_over_the_free_reactants_at_298_K_kJ_mol": {"ωB97M-V": -17.4, "PW6B95-D3(BJ)": -20.8, "PBE0-D3(BJ)": -28.5, "r²SCAN-D4": -52.5, "range": "35.1 kJ/mol, 118% of their mean size", "signs": "agree"}, "entropy_at_298_K_J_mol_K": -127.9, "parting": ["N–O 1.18 Å, order 1.87"], "forming": ["Co–O 4.28 Å, order 0.00"], "other_bonds_between_the_two": ["Co–N 1.99 Å, order 0.27"], "charge_on_the_first_reactants_atoms_e": -0.1, "spin_on_them": 0.98}, {"what": "an intermediate with both the old and the new bonds", "enthalpy_over_the_free_reactants_at_298_K_kJ_mol": {"ωB97M-V": 24.1, "PW6B95-D3(BJ)": 50.0, "PBE0-D3(BJ)": 56.1, "r²SCAN-D4": 65.0, "range": "40.9 kJ/mol, 84% of their mean size", "signs": "agree"}, "entropy_at_298_K_J_mol_K": -118.0, "parting": ["N–O 1.37 Å, order 1.06"], "forming": ["Co–O 1.97 Å, order 0.59"], "other_bonds_between_the_two": ["Co–N 2.37 Å, order 0.25"], "charge_on_the_first_reactants_atoms_e": 0.39, "spin_on_them": 1.78}]}, {"whole_spin": "quartet", "tries": 760, "path": "The lowest found. A lower one may exist.", "stages": [{"saddle_between": "the reactants' complex and the products' complex, by descents in DFT", "imaginary_mode_cm-1": "212i", "enthalpy_over_the_free_reactants_at_298_K_kJ_mol": {"ωB97M-V": 116.7, "PW6B95-D3(BJ)": 128.8, "PBE0-D3(BJ)": 130.2, "r²SCAN-D4": 143.6, "CCSD(T)": 139.4, "range": "26.9 kJ/mol, 20% of their mean size", "signs": "agree"}, "of_which_zero_point_kJ_mol": -7.7, "entropy_at_298_K_J_mol_K": -111.7, "parting": ["N–O 1.24 Å, order 1.48"], "forming": ["Co–O 3.20 Å, order 0.07"], "other_bonds_between_the_two": ["Co–N 2.27 Å, order 0.33", "Co–N 2.13 Å, order 0.37"], "charge_on_the_first_reactants_atoms_e": 0.48, "spin_on_them": 2.0, "structure_Å": "Co 0.00 0.00 0.00; C -0.72 -1.81 -0.44; O -1.22 -2.81 -0.59; C -0.09 0.85 -1.73; O -0.16 1.38 -2.73; C 1.89 -0.39 0.14; O 2.99 -0.60 0.25; N -1.59 0.07 1.61; N -0.92 1.08 1.59; O -0.88 2.16 2.20"}]}], "rates": {"whole_spin": "doublet", "°C": [100, 200, 300, 400], "log10_rate_constant_cm3_per_molecule_and_s": {"ωB97M-V": [-22.6, -20.5, -19.0, -18.0], "PW6B95-D3(BJ)": [-24.9, -22.3, -20.5, -19.3], "PBE0-D3(BJ)": [-26.1, -23.2, -21.3, -20.0], "r²SCAN-D4": [-26.3, -23.3, -21.3, -19.9], "range": [3.7, 2.8, 2.3, 2.0]}, "ωB97M-V_log10_chance_per_collision": [-13.2, -11.1, -9.7, -8.7], "ωB97M-V_limited_at_300_°C_by": "a saddle", "ωB97M-V_tunnelling_factor_at_the_highest_saddle": [1.2, 1.1, 1.1, 1.1]}, "doubts": ["N2O's saddles are easily missed. In 49 such reactions of carbonyls, half as many tries again raised three rates (6%) by two to six powers of ten, so a far faster path may exist.", "Some of these results are doubtful; see the notes after them."], "notes_on_the_results": {"doubts": ["CCSD(T) is unsure for CoO(CO)3, whose T1 diagnostic is 0.085.", "The doublet saddle mixes spins (⟨S²⟩ is 1.66 in ωB97M-V, for 0.75), so one determinant describes it poorly, and nothing was projected out.", "CCSD(T) is unsure for the doublet saddle, whose T1 diagnostic is 0.047.", "A complex mixes spins (⟨S²⟩ is 1.71 in ωB97M-V, for 0.75), so one determinant describes it poorly, and nothing was projected out.", "DFT didn't confirm the potential's lowest saddle for a stage of the quartet path, so the one given is from its next, which was up to 39 kJ/mol higher.", "The rate is the doublet path's, which the products in their lowest spins can reach only by a change of spin. That crossing wasn't calculated, and can make it far slower, unless they can first form in that spin at little cost."]}, "run_times": ["search over shapes, conformers and spins, with the learned potential OrbMol-v2, 4 runs (2 to 8 atoms): 12 to 28 s each on 4 vCPUs (AMD EPYC, Intel Xeon).", "ωB97X-D3(BJ) relaxations and vibrations, and single points in four functionals, in PySCF, 2 runs (7 to 8 atoms): 1,132 to 5,194 s each on 16 vCPUs (AMD EPYC).", "ωB97X-D3(BJ) relaxations and vibrations, and single points in four functionals, in PySCF, 2 runs (2 to 3 atoms): 9 to 39 s each on 4 vCPUs (AMD EPYC).", "search for a reaction's path, with the learned potential OrbMol-v2, 6 runs (10 atoms): 354 to 653 s each on 16 vCPUs (AMD EPYC, Intel Xeon).", "ωB97X-D3(BJ) saddle search and vibrations, and single points in four functionals, in PySCF, 3 runs (10 atoms): 3,860 to 14,867 s each on 8 vCPUs (AMD EPYC).", "ωB97X-D3(BJ) relaxation of a complex, its vibrations, and single points in four functionals, in PySCF, 2 runs (10 atoms): 1,881 to 2,762 s each on 8 vCPUs (AMD EPYC, Intel Xeon).", "CCSD(T) in a triple-zeta basis, and MP2 in that and a quadruple-zeta one, in PySCF, 2 runs (10 atoms): 12,027 to 14,014 s each on 32 vCPUs (AMD EPYC).", "CCSD(T) in a triple-zeta basis, and MP2 in that and a quadruple-zeta one, in PySCF, 2 runs (7 to 8 atoms): 3,548 to 9,980 s each on 16 vCPUs (AMD EPYC, Intel Xeon).", "CCSD(T) in a triple-zeta basis, and MP2 in that and a quadruple-zeta one, in PySCF, 2 runs (2 to 3 atoms): 11 to 19 s each on 4 vCPUs (AMD EPYC)."]}